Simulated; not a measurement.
{"series": "Substitutional Sn at the basal ⟨a⟩ edge dislocation in hcp elements", "what_changes": "the host", "about": "These values are gathered from the members' own records, and the series may have further members that aren't given here. A pair of members is compared in the methods that have both. The methods disagree on it if two put it in opposite orders, each by more than any stated margin, and it's otherwise too close to tell if one is within that margin. Signs are counted likewise. A percentage is null where the mean size is within the margin. Agreement between methods doesn't show that they're right.", "quantities": [{"quantity": "the binding energy at the best place found, in eV (positive for attraction)", "methods_and_checks": ["Plane-wave PAW DFT, on periodic arrays of dislocations 1 to 4 nm apart. PBEsol relaxed the structures, or RPBE those of Fe, Co and Ni, and the other methods are single points. This kind of calculation narrowly missed its check against measurements. r²SCAN gave 9 of 13 bindings within a factor of 1.5 (median error 18%), while H in Al, N in Fe, O in Ta and Ag in Al were 36 to 70% too weak. Differences between like cases had 13 of 16 signs right, but a median error of 53%, where 50% was allowed. That covers only the hosts Al, Fe, Ni, Cu, Ag, Ta and W."], "members": [{"member": "Co", "note": "Its record lists doubts.", "RPBE": 0.6}, {"member": "Ru"}]}]}